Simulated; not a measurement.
{"formula": "FrLuPo2", "space_group": "R-3m", "property": "band gap", "method": {"name": "HSE06, without phonons or spin–orbit coupling, but for the values that name the coupling", "program": "dft", "known_error": "We have no test against measurement on compounds of Po or At, and in our tests on 56 of Tl, Pb or Bi, HSE06 without spin–orbit coupling missed the measured gap by 0.5 eV on average, and was usually too wide."}, "notes": ["The change that spin–orbit coupling makes to the gap is from HSE06 made self-consistent with it.", "The gap with the coupling is the one to compare with measurement.", "In our tests on 16 gaps under 4 eV, HSE06 with the coupling was 0.2 eV narrower than measured on average, and it can be 1 eV narrower in an ionic crystal.", "The remaining notes are on the crystal's structure and ground state.", "Nearly all the compounds of Fr and Po from which the hull is built are copies of like elements' compounds, so a missing competing phase is likelier than usual.", "The ground state's two gaps alone don't show whether spin–orbit coupling has inverted the bands."], "caution": "Some of these results are doubtful; see the notes after them.", "values": {"band_gap_eV": 1.56, "gap_type": "direct", "valence_top_at": "Γ", "conduction_bottom_at": "Γ", "least_direct_gap_eV": 1.56, "band_gap_with_spin_orbit_eV": 0.64, "least_direct_gap_with_spin_orbit_eV": 0.64}, "structure": {"cell": {"a": 4.536, "c": 27.567}, "sites": [["Fr", "3a", 0, 0, 0], ["Lu", "3b", 0, 0, 0.5], ["Po", "6c", 0, 0, 0.2289]], "relaxed_in": "r²SCAN+rVV10", "starting_structure": "a guess, made by putting other elements into another crystal's structure, with its cell estimated from like compounds, by learned potentials and a fit to DFT's volumes"}, "ground_state": {"method": "r²SCAN+rVV10", "program": "dft", "energy_above_hull_meV_per_atom": 0, "band_gap_eV": 1.32, "band_gap_with_spin_orbit_eV": 0.53, "magnetic_order": "none"}, "notes_on_the_results": {"notes": ["In so narrow a gap the coupling may have inverted the bands, which this calculation doesn't check."]}, "run_times": {"this_property": ["HSE06 single point with band energies (4 atoms, 100 k-points, bands at 2 k-points): 42 s on 16 vCPUs (Intel Xeon).", "HSE06+SOC single point (4 atoms, 100 k-points): 61 min on 32 vCPUs (Intel Xeon).", "Together these used 33 vCPU-hours."]}}